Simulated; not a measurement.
{"reaction": "Rh(C2H4)2(acac) + F → Rh(CH3C(O)CHC(CH2)O)(C2H4)2 + HF", "what": "Abstraction in the gas: F takes H from C.", "abbreviations": {"acac": "acetylacetonate, C5H7O2"}, "about": "One reaction of two uncharged molecules in the gas. The first is a precursor for atomic layer or chemical vapour deposition, a fragment of one or the product of its earlier exchanges, and the other a co-reactant, etchant, by-product or radical that it may meet. Such reactions run where doses overlap, and are only analogues of those on a surface. The reaction was listed by rule, so the same pair may react faster in another way, and its molecules may never have been made. Each is taken as a monomer, though some, such as BH3 and many of Al's, dimerise. Formulas show which atoms are joined, and no multiple bonds.", "method": {"program": "PySCF 2.15.1, in Gaussian basis sets with density fitting. Elements beyond Kr have scalar-relativistic core potentials, and lighter ones no relativity.", "search": "The learned potential OrbMol-v2 searched each molecule's shapes, conformers and spins. It sought the path from random guesses with the bonds half made, and by drawing the free molecules together, and followed each saddle down on both sides. Isomers of one complex are taken to interconvert freely.", "structures": "The lowest few forms of each molecule and the lowest path's saddles were relaxed in ωB97X-D3(BJ), in def2-TZVP with def2-SVP on C and H. So were that path's intermediates, and the reactants' complex and the deepest one where the potential binds them by over 34 kJ/mol, in one whole spin. That functional also gave the harmonic vibrations (by finite differences), the dipoles, the Mayer bond orders and the Hirshfeld charges, whose free atoms are spherical, spin-restricted Hartree–Fock ones.", "energies": "Single points on those structures in def2-TZVPD, with no counterpoise correction. ωB97M-V is the main method, and each molecule has the spin that is lowest in it. Open shells are unrestricted, and so is a singlet saddle, pair's complex or molecule with a partly filled d shell, where ωB97X-D3(BJ) finds that lower. Those states were tested for stability only in that functional, from which the others start. The d⁰ molecules of Cr, Ru and Os were tested too, unless a doubt says otherwise, but are taken as open shells only where all four functionals prefer that by 8 kJ/mol or more, since exact exchange favours it. Other singlet molecules are restricted and untested. r²SCAN has no exact exchange, and usually puts barriers too low. Spin–orbit coupling is left out, but for the levels of free O, OH and halogen atoms, which are from separate first-order PBE0 runs in our DFT code.", "thermal_terms": "Ideal gases at 1 bar, of rigid rotors with unscaled harmonic vibrations, each in one conformer. The entropy of modes under about 100 cm⁻¹ is damped by Grimme's formula. All the methods share these terms.", "rates": "Transition-state theory from the free reactants over each saddle, with Eckart's tunnelling. That is in series with their meeting, as hard spheres 5 Å across, and with the products' parting, by detailed balance with such a meeting (or for a single product, with its falling apart at kT/h). They're forward rates, in the limit of high pressure, with any complex in a steady state. An error of 10 kJ/mol changes one eightfold at 300 °C. The shared entropies' error can be tenfold too, and isn't in the spread."}, "known_errors": ["Against measurements on small molecules, ωB97M-V missed three of our five marks. Its reaction enthalpies are off by 7 kJ/mol on average (8%) in 27 cases with no transition metal, which passed, and by 20 (24%) in 14 with one, which missed. Its 16 rates of abstraction are off threefold on average, which passed. Its 12 other rates are off twentyfold, and their changes between like cases by 106%, which missed. The worst are its only two of transition metals: Ti(NMe2)4 with NH3 is ten million times too slow, for no known reason, and Fe(CO)4 with H2, which changes spin, 20,000 times too fast. Its 20 activation energies are off by 7 kJ/mol (42%), which missed. In that order CCSD(T), which lacks that Ti case, is off by 6%, 16%, elevenfold, eightfold and 21%. Four more cases have no calculated rate. Nearly all the rates are of silanes and germanes, and none is of Mo, W, Ru, Rh or Ir, nor of an exchange between centres, a silylation, an addition to an oxo or a transfer of O.", "In 47 random cases with a rate, most of them small, a separate search from other random starts gave one over ten times higher in 1 (2%), by 300,000 times, and over ten times lower in 2.", "DFT refines only the potential's lowest saddle for a stage, unless that fails. "], "molecules": {"Rh(C2H4)2(acac)": {"spin": "singlet", "reacting_bonds": ["C–H 1.10 Å, order 0.96"], "charges_e": ["Rh +0.36", "C -0.12"], "dipole_D": 1.29, "symmetry_number": 2}, "F": {"spin": "doublet", "dipole_D": 0.0, "symmetry_number": 1}, "Rh(CH3C(O)CHC(CH2)O)(C2H4)2": {"spin": "doublet", "charges_e": ["Rh +0.36"], "dipole_D": 1.66, "symmetry_number": 1}, "HF": {"spin": "singlet", "reacting_bonds": ["F–H 0.93 Å, order 0.97"], "charges_e": ["F -0.22"], "dipole_D": 1.9, "symmetry_number": 1}}, "reaction_enthalpy_at_298_K_kJ_mol": {"ωB97M-V": -164.8, "PW6B95-D3(BJ)": -170.9, "PBE0-D3(BJ)": -169.3, "r²SCAN-D4": -183.8, "range": "19.0 kJ/mol, 11% of their mean size", "signs": "agree"}, "of_which_zero_point_kJ_mol": -10.4, "reaction_entropy_at_298_K_J_mol_K": 17.4, "ωB97M-V_reaction_free_energy_at_1_bar_kJ_mol": {"100 °C": -171.5, "200 °C": -173.8, "300 °C": -176.2, "400 °C": -178.7}, "paths": [{"whole_spin": "doublet", "tries": 336, "path": "The lowest found. A lower one may exist.", "stages": [{"saddle_between": "the reactants' complex and the products' complex, by descents on the potential, whose saddle is like this one", "imaginary_mode_cm-1": "1026i", "enthalpy_over_the_free_reactants_at_298_K_kJ_mol": {"ωB97M-V": -124.4, "PW6B95-D3(BJ)": -116.9, "PBE0-D3(BJ)": -116.6, "r²SCAN-D4": -147.4, "range": "30.8 kJ/mol, 24% of their mean size", "signs": "agree"}, "of_which_zero_point_kJ_mol": -9.2, "entropy_at_298_K_J_mol_K": -135.0, "parting": ["C–H 1.46 Å, order 0.44"], "forming": ["F–H 1.16 Å, order 0.45"], "other_bonds_between_the_two": ["Rh–F 2.33 Å, order 0.34"], "charge_on_the_first_reactants_atoms_e": 0.27, "spin_on_them": 0.93, "structure_Å": "Rh 0.00 0.00 0.00; C 0.14 -2.01 -0.83; H 1.22 -2.15 -0.95; H -0.47 -2.09 -1.74; C -0.43 -2.09 0.42; H -1.51 -2.21 0.55; H 0.18 -2.27 1.31; C -1.31 0.62 -1.65; H -1.24 -0.12 -2.46; H -0.94 1.62 -1.87; C -2.10 0.39 -0.55; H -2.67 -0.53 -0.45; H -2.36 1.20 0.13; C -0.24 2.75 2.35; H -1.10 3.30 1.96; H -0.69 1.37 2.35; H 0.12 3.03 3.35; C 0.67 2.21 1.44; O 0.26 1.98 0.21; C 1.98 1.72 1.86; H 2.53 2.29 2.60; C 2.46 0.50 1.46; C 3.83 0.02 1.88; H 4.43 -0.19 0.98; H 3.74 -0.92 2.44; H 4.36 0.77 2.49; O 1.80 -0.39 0.75; F -0.97 0.27 2.10"}], "lowest_complexes_found": [{"what": "the reactants' complex", "enthalpy_over_the_free_reactants_at_298_K_kJ_mol": {"ωB97M-V": -229.0, "PW6B95-D3(BJ)": -224.8, "PBE0-D3(BJ)": -218.4, "r²SCAN-D4": -253.0, "range": "34.6 kJ/mol, 15% of their mean size", "signs": "agree"}, "entropy_at_298_K_J_mol_K": -120.1, "parting": ["C–H 1.10 Å, order 0.95"], "forming": ["F–H 4.18 Å, order 0.00"], "other_bonds_between_the_two": ["Rh–F 2.07 Å, order 0.70"], "charge_on_the_first_reactants_atoms_e": 0.42, "spin_on_them": 0.82}]}], "rates": {"°C": [100, 200, 300, 400], "log10_rate_constant_cm3_per_molecule_and_s": {"ωB97M-V": [-9.3, -9.2, -9.2, -9.2], "PW6B95-D3(BJ)": [-9.3, -9.2, -9.2, -9.2], "PBE0-D3(BJ)": [-9.3, -9.2, -9.2, -9.2], "r²SCAN-D4": [-9.3, -9.2, -9.2, -9.2], "range": [0.0, 0.0, 0.0, 0.0]}, "ωB97M-V_log10_chance_per_collision": [0.0, 0.0, 0.0, 0.0], "ωB97M-V_limited_at_300_°C_by": "the reactants' meeting, so this is only a ceiling, and the need to line up can make the real rate far lower", "ωB97M-V_tunnelling_factor_at_the_highest_saddle": [1.0, 1.0, 1.0, 1.0]}, "doubts": ["Some of these results are doubtful; see the notes after them."], "notes_on_the_results": {"doubts": ["Its highest saddle lies below the free reactants in electronic energy, where transition-state theory overstates the rate. No barrier was sought on the way into the complex before it."]}, "run_times": ["search over shapes, conformers and spins, with the learned potential OrbMol-v2, 2 runs (26 to 27 atoms): 146 to 177 s each on 16 vCPUs (AMD EPYC).", "ωB97X-D3(BJ) relaxations and vibrations, and single points in four functionals, in PySCF, 2 runs (26 to 27 atoms): 2,553 to 2,766 s each on 16 vCPUs (AMD EPYC, Intel Xeon).", "ωB97X-D3(BJ) relaxations and vibrations, and single points in four functionals, in PySCF, 2 runs (1 to 2 atoms): 7 to 10 s each on 4 vCPUs (AMD EPYC, Intel Xeon).", "search over shapes, conformers and spins, with the learned potential OrbMol-v2 (2 atoms): 12 s on 4 vCPUs (AMD EPYC).", "search for a reaction's path, with the learned potential OrbMol-v2, 2 runs (28 atoms): 914 to 2,491 s each on 16 vCPUs (Intel Xeon).", "ωB97X-D3(BJ) saddle search and vibrations, and single points in four functionals, in PySCF (28 atoms): 6,429 s on 16 vCPUs (Intel Xeon).", "ωB97X-D3(BJ) relaxation of a complex, its vibrations, and single points in four functionals, in PySCF (28 atoms): 5,315 s on 16 vCPUs (Intel Xeon)."]}